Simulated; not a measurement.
{"material": "amorphous Si₆₂Al₃₈ oxynitride with 18% N", "family": "silicate, aluminate and oxynitride glasses", "design": {"Al": 38, "Mg": 0, "Sr": 0, "La": 0, "Y": 0, "Sc": 0, "Ta": 0, "Ti": 0, "nitrogen": 18}, "nominal_atomic_percent": {"Si": 23.3, "Al": 14.28, "O": 51.18, "N": 11.23}, "method": "One small cell of this glass, which a learned potential quenched from the melt. r²SCAN in the DFT code relaxed the atoms without spin, in a cell whose volume the potential had set, and HSE06 was run on the result. A gap lies between a cell's highest filled and lowest empty levels at Γ, so tail and defect states count. The formation energy is from the elements' crystals and O₂ and N₂ molecules, with no correction. The quench is many orders of magnitude faster than any real melt's, and the glass has no hydrogen or pores, so a deposited film may be denser or lighter. This composition may crystallise, unmix or lose nitrogen when it is really melted.", "check_against_measurements": "None of these values has been checked against measurements.", "atoms_in_the_cell": {"Al": 11, "N": 9, "O": 41, "Si": 19}, "shows_crystalline_order": false, "formation_energy_ev_per_atom": -2.572, "r2scan_gap_ev": 3.739, "hse06_gap_ev": 4.718, "relaxation": {"converged": true, "steps": 6, "energy_change_ev": -0.092, "largest_force_left_ev_per_angstrom": 0.026}, "structure_from_the_learned_potential": {"cubic_cell_side_angstrom": 10.111, "positions_angstrom": {"Al": [[0.275, 7.594, 6.245], [5.127, 5.64, 2.748], [10.047, 1.174, 0.692], [2.385, 8.543, 4.172], [4.825, 8.861, 3.308], [9.304, 2.607, 3.652], [7.493, 0.696, 2.403], [0.455, 0.525, 5.924], [3.376, 2.795, 6.766], [5.801, 1.549, 6.943], [4.702, 1.459, 2.328]], "N": [[4.286, 8.589, 5.089], [6.37, 9.12, 9.632], [6.079, 4.705, 4.1], [3.135, 8.916, 2.559], [9.955, 2.722, 9.739], [3.858, 8.353, 7.507], [2.317, 3.416, 8.179], [7.906, 9.009, 1.904], [6.634, 8.084, 6.921]], "O": [[9.38, 6.203, 6.28], [2.054, 9.839, 5.629], [6.686, 1.227, 0.906], [2.286, 4.424, 0.62], [1.156, 7.563, 4.76], [5.953, 5.384, 1.228], [9.196, 1.447, 2.228], [5.53, 2.987, 2.296], [2.521, 3.047, 5.325], [6.021, 6.366, 8.874], [1.559, 0.542, 0.946], [8.33, 6.529, 2.773], [0.598, 1.513, 4.399], [9.123, 5.24, 0.394], [4.581, 4.267, 9.337], [2.817, 6.132, 8.8], [7.035, 0.573, 6.209], [4.228, 0.517, 0.731], [5.813, 7.395, 2.973], [9.381, 3.704, 5.112], [1.424, 3.416, 2.932], [7.316, 4.6, 6.526], [4.059, 1.007, 6.604], [9.331, 9.261, 6.159], [0.567, 1.583, 7.261], [3.364, 5.44, 2.783], [8.271, 7.678, 9.343], [9.114, 0.009, 9.905], [5.738, 0.226, 3.087], [5.152, 3.252, 6.429], [2.681, 8.541, 9.925], [8.386, 4.014, 2.596], [5.605, 1.456, 8.635], [4.988, 5.985, 6.172], [1.211, 7.914, 7.691], [7.532, 8.569, 4.469], [7.488, 2.112, 3.797], [3.239, 1.548, 3.279], [9.52, 4.081, 7.821], [0.615, 5.634, 2.326], [7.231, 4.012, 9.374]], "Si": [[3.53, 9.581, 6.333], [6.795, 3.485, 3.175], [2.773, 9.619, 1.046], [7.618, 9.182, 5.98], [5.883, 4.655, 5.777], [8.852, 3.986, 9.491], [9.159, 5.394, 2.01], [5.016, 7.596, 6.409], [6.774, 7.782, 8.638], [2.01, 4.786, 2.175], [2.048, 2.329, 3.991], [0.687, 2.837, 8.252], [2.582, 7.716, 8.511], [8.034, 9.026, 0.207], [5.962, 5.002, 9.787], [8.93, 4.68, 6.287], [2.983, 4.579, 9.27], [5.73, 0.545, 9.929], [7.453, 7.853, 3.0]]}}, "structure_relaxed_by_dft": {"cubic_cell_side_angstrom": 10.111, "positions_angstrom": {"Al": [[0.291, 7.573, 6.267], [5.116, 5.651, 2.746], [10.067, 1.162, 0.689], [2.366, 8.486, 4.15], [4.827, 8.884, 3.312], [9.322, 2.619, 3.647], [7.496, 0.71, 2.384], [0.463, 0.515, 5.926], [3.357, 2.793, 6.767], [5.781, 1.527, 6.941], [4.708, 1.471, 2.311]], "N": [[4.323, 8.59, 5.091], [6.411, 9.142, 9.615], [6.078, 4.718, 4.109], [3.139, 8.9, 2.563], [9.955, 2.712, 9.731], [3.829, 8.332, 7.485], [2.312, 3.426, 8.187], [7.916, 9.032, 1.888], [6.645, 8.06, 6.925]], "O": [[9.348, 6.216, 6.296], [2.051, 9.806, 5.619], [6.675, 1.256, 0.903], [2.291, 4.419, 0.642], [1.15, 7.517, 4.772], [5.956, 5.389, 1.232], [9.208, 1.459, 2.22], [5.523, 3.007, 2.317], [2.517, 3.053, 5.323], [6.013, 6.377, 8.892], [1.573, 0.54, 0.962], [8.323, 6.542, 2.748], [0.6, 1.503, 4.399], [9.127, 5.238, 0.383], [4.582, 4.265, 9.358], [2.815, 6.128, 8.823], [7.011, 0.547, 6.195], [4.233, 0.511, 0.737], [5.809, 7.41, 2.959], [9.374, 3.717, 5.11], [1.407, 3.409, 2.94], [7.307, 4.594, 6.537], [4.038, 0.998, 6.604], [9.327, 9.256, 6.166], [0.575, 1.602, 7.241], [3.351, 5.438, 2.805], [8.288, 7.676, 9.329], [9.144, 0.004, 9.891], [5.743, 0.241, 3.077], [5.145, 3.246, 6.435], [2.69, 8.545, 9.928], [8.384, 4.018, 2.585], [5.58, 1.459, 8.631], [4.959, 5.973, 6.186], [1.2, 7.905, 7.721], [7.536, 8.568, 4.461], [7.5, 2.124, 3.794], [3.25, 1.57, 3.271], [9.53, 4.095, 7.822], [0.61, 5.639, 2.34], [7.233, 4.013, 9.372]], "Si": [[3.526, 9.567, 6.308], [6.793, 3.487, 3.184], [2.787, 9.617, 1.045], [7.618, 9.165, 5.973], [5.879, 4.663, 5.78], [8.854, 3.986, 9.486], [9.155, 5.401, 1.997], [5.017, 7.591, 6.413], [6.791, 7.781, 8.646], [2.0, 4.788, 2.195], [2.051, 2.328, 3.989], [0.685, 2.846, 8.246], [2.575, 7.71, 8.532], [8.065, 9.027, 0.189], [5.966, 5.005, 9.789], [8.917, 4.693, 6.287], [2.983, 4.581, 9.294], [5.734, 0.543, 9.927], [7.457, 7.873, 2.974]]}}, "run_times": ["a learned potential's quench at 7 K/ps in LAMMPS, 4 melts to a run, 4 runs (399 to 402 atoms): 4,733 to 5,206 s each on 4 vCPUs (AMD EPYC).", "a learned potential's quench of 6 small cells in LAMMPS (80 atoms): 281 s on 4 vCPUs (AMD EPYC).", "r²SCAN relaxation, 6 runs (77 to 82 atoms): 11 to 20 s each on 16 vCPUs (AMD EPYC).", "r²SCAN single point, 6 runs (77 to 82 atoms): 5 to 7 s each on 16 vCPUs (AMD EPYC).", "HSE06 single point, 6 runs (77 to 82 atoms): 11 to 15 s each on 16 vCPUs (AMD EPYC)."]}